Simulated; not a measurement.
{"formula": "Zr3Nb2Sn3", "space_group": "P6_3/mcm", "property": "Bader charges", "method": {"name": "r²SCAN, with Bader's analysis of the density", "program": "our DFT code", "known_error": "In our tests on over 100 crystals, our DFT code's and VASP's mean charges of an element differed by 0.01 e in the median, and by about 0.3 e at most, in perchlorates, where our DFT code's match a calculation with all the electrons."}, "notes": ["A Bader charge is not an oxidation state: in a salt it's usually smaller, and in an alloy it also counts how the atoms share the space.", "Our own script averages the atoms' charges, and gives any maximum of the density on a bond between two like atoms of a non-metal or metalloid to those atoms.", "Electrons between the atoms, as in an electride, count as an atom's unless the density has a maximum there.", "The values leave out spin–orbit coupling."], "structure": {"cell": {"a": 8.375, "c": 5.623}, "sites": [["Zr", "6g", 0.2476, 0, 0.25], ["Nb", "4d", "1/3", "2/3", 0], ["Sn", "6g", 0.6043, 0, 0.25]], "relaxed_in": "r²SCAN", "starting_structure": "a guess, made by putting other elements into another crystal's structure, and relaxing or resizing it with learned potentials"}, "values": {"mean_charges_e": {"Zr": 1.12, "Nb": 0.5, "Sn": -1.45}, "mean_basin_volumes_Å3": {"Zr": 18.6, "Nb": 17.6, "Sn": 26.7}}, "ground_state": {"method": "r²SCAN", "program": "our DFT code", "energy_above_hull_meV_per_atom": 4, "magnetic_order": "none"}, "run_times": {"this_property": ["Our DFT code, r²SCAN single point with Bader charges (16 atoms, 324 k-points): 55 s on 4 vCPUs (AMD EPYC)."]}}